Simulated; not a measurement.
{"formula": "Ba3BiP", "space_group": "Pnma", "property": "dielectric response", "method": {"name": "r²SCAN perturbation theory for the field, and r²SCAN+rVV10 finite displacements for the vibrations, at 0 K", "program": "dft", "known_error": "In our tests against measurements, in r²SCAN, electronic permittivities of main-group and closed-shell compounds were typically 4% too high (65 crystals), and static ones under 20 were 4% off (85, mostly measured at room temperature)."}, "notes": ["In our tests on crystals that have gaps under 1.5 eV and no Pb or Bi, the electronic permittivity was up to 40% off.", "The indices and the reflectance, at normal incidence, hold well below the gap and above the vibrations, and the polarisability is by Clausius and Mossotti's relation. A single permittivity is a mean over directions, and the single index and the reflectance follow from the mean electronic permittivity. The principal indices are listed lowest first, and the birefringence is their spread.", "Tensors have x along a and y in the plane of a and b, and a Born tensor is that of the atom at its site's listed position, with a row for each direction of the field. An element's sites are numbered in the structure's order.", "The listed frequencies are harmonic, at Γ and transverse, with each degenerate set given once. Stability away from Γ wasn't calculated."], "caution": "Some of these results are doubtful; see the notes after them.", "values": {"static_permittivity": 18.4, "electronic_permittivity": 7.93, "ionic_permittivity": 10.5, "refractive_index": 2.82, "principal_refractive_indices": [2.772, 2.794, 2.881], "birefringence": 0.109, "reflectance_below_the_gap": 0.226, "electronic_polarisability_Å3_per_formula_unit": 36.0, "static_permittivity_tensor": [[17.2, 0, 0], [0, 21.5, 0], [0, 0, 16.5]], "electronic_permittivity_tensor": [[8.3, 0, 0], [0, 7.8, 0], [0, 0, 7.68]], "born_charges_e": [{"site": "Ba1", "mean": 2.17, "tensor": [[2.04, 0, -0.35], [0, 2.49, 0], [-0.28, 0, 1.98]]}, {"site": "Ba2", "mean": 2.25, "tensor": [[2.46, 0.06, -0.27], [-0.03, 2.08, 0.45], [-0.12, 0.4, 2.21]]}, {"site": "Bi", "mean": -3.01, "tensor": [[-3.17, 0, -0.12], [0, -2.96, 0], [0.18, 0, -2.9]]}, {"site": "P", "mean": -3.66, "tensor": [[-3.78, -0.29, 0.22], [-0.34, -3.7, -0.13], [-0.19, 0.45, -3.5]]}], "infrared_active_frequencies_cm-1": [34, 38, 40, 47, 56, 58, 60, 63, 73, 74, 81, 88, 88, 89, 95, 96, 178, 179, 181, 199, 211, 212, 215, 228, 240], "permittivity_that_each_adds": [2.65, 0.79, 0.01, 1.25, 0.01, 0.28, 0.59, 0.25, 0.1, 0.04, 0.05, 0.04, 0.13, 0.36, 0.59, 0.28, 0.69, 0.26, 1.08, 0.4, 0.03, 0.26, 0.29, 0.01, 0.05], "other_optical_frequencies_cm-1": [20, 35, 38, 40, 42, 42, 43, 47, 53, 56, 56, 59, 61, 63, 65, 75, 79, 88, 89, 89, 89, 92, 93, 93, 97, 100, 115, 122, 127, 180, 196, 222], "highest_polar_longitudinal_frequency_cm-1": 244}, "structure": {"cell": {"a": 8.824, "b": 11.883, "c": 8.239}, "sites": [["Ba", "4c", 0.0473, 0.25, 0.1125], ["Ba", "8d", 0.1937, 0.0573, 0.6896], ["Bi", "4c", 0.427, 0.25, 0.9758], ["P", "4a", 0, 0, 0]], "relaxed_in": "r²SCAN+rVV10", "starting_structure": "a guess, made by putting other elements into another crystal's structure, and relaxing or resizing it with learned potentials"}, "ground_state": {"method": "r²SCAN+rVV10", "program": "dft", "energy_above_hull_meV_per_atom": 0, "magnetic_order": "none"}, "notes_on_the_results": {"notes": ["The least direct gap is only 0.98 eV in r²SCAN+rVV10, whose gaps are usually too narrow, and spin–orbit coupling is left out, so the electronic permittivity and the figures that follow from it may be far off.", "Of the 10.5 that the ions add to the mean permittivity, 2.65 comes from the vibration at 34 cm⁻¹ (kinetic energy 78% Ba and 20% Bi), 1.25 from that at 47 cm⁻¹ (86% Ba and 14% Bi) and 1.08 from that at 181 cm⁻¹ (85% P and 15% Ba). The polar vibrations' mean frequency, weighted by what each adds and taken over inverse squares, is 51 cm⁻¹.", "The lowest optical vibration's kinetic energy is 68% Ba and 31% Bi, and the highest one's 96% P.", "The structure's symmetry forbids piezoelectricity.", "The remaining notes are on the crystal's structure and ground state.", "Learned potentials relaxed some other structures of this formula and put them higher, and DFT didn't calculate them, so one may still be lower.", "Spin–orbit coupling narrows the gap in r²SCAN+rVV10 little, if at all. In our tests on such compounds of Pb, Bi or Po, that gap was typically 20 to 30% narrower than HSE06's, which may itself be too wide."]}, "run_times": {"this_property": ["r²SCAN+rVV10 finite-difference Γ-point phonons with their ground state (20 atoms, 36 k-points): 9.1 min on 16 vCPUs (Intel Xeon).", "r²SCAN DFPT permittivity and Born charges with their ground state (20 atoms, 36 k-points, further k-points of its own for the field's response): 94 s on 16 vCPUs (AMD EPYC).", "Together these used 2.8 vCPU-hours."]}}